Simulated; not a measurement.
{"reaction": "MoOCl4 + SiH3N(CH3)2 → MoO(N(CH3)2)Cl3 + SiH3Cl", "what": "Exchange of ligands in the gas: Cl on Mo changes places with N(CH3)2 on the Si of SiH3N(CH3)2.", "about": "One reaction of two uncharged molecules in the gas. The first is a precursor for atomic layer or chemical vapour deposition, a fragment of one or the product of its earlier exchanges, and the other a co-reactant, etchant, by-product or radical that it may meet. Such reactions run where doses overlap, and are only analogues of those on a surface. The reaction was listed by rule, so the same pair may react faster in another way, and its molecules may never have been made. Each is taken as a monomer, though some, such as BH3 and many of Al's, dimerise. Formulas show which atoms are joined, and no multiple bonds.", "method": {"program": "PySCF 2.15.1, in Gaussian basis sets with density fitting. Elements beyond Kr have scalar-relativistic core potentials, and lighter ones no relativity.", "search": "The learned potential OrbMol-v2 searched each molecule's shapes, conformers and spins. It sought the path from random guesses with the bonds half made, and by drawing the free molecules together, and followed each saddle down on both sides. Isomers of one complex are taken to interconvert freely.", "structures": "The lowest few forms of each molecule and the lowest path's saddles were relaxed in ωB97X-D3(BJ), in def2-TZVP with def2-SVP on C and H. So were that path's intermediates, and the reactants' complex and the deepest one where the potential binds them by over 34 kJ/mol, in one whole spin. That functional also gave the harmonic vibrations (by finite differences), the dipoles, the Mayer bond orders and the Hirshfeld charges, whose free atoms are spherical, spin-restricted Hartree–Fock ones.", "energies": "Single points on those structures in def2-TZVPD, with no counterpoise correction. ωB97M-V is the main method, and each molecule has the spin that is lowest in it. Open shells are unrestricted, and so is a singlet saddle, pair's complex or molecule with a partly filled d shell, where ωB97X-D3(BJ) finds that lower. Those states were tested for stability only in that functional, from which the others start. The d⁰ molecules of Cr, Ru and Os were tested too, unless a doubt says otherwise, but are taken as open shells only where all four functionals prefer that by 8 kJ/mol or more, since exact exchange favours it. Other singlet molecules are restricted and untested. r²SCAN has no exact exchange, and usually puts barriers too low. Spin–orbit coupling is left out, but for the levels of free O, OH and halogen atoms, which are from separate first-order PBE0 runs in our DFT code.", "CCSD(T)": "On restricted Hartree–Fock orbitals with a frozen core, in def2-TZVPP, plus MP2's change on going to def2-QZVPP. It isn't extrapolated to a complete basis. Transition metals' outer s and p shells, and the d shells of Ga to Br and In to I, are correlated in these valence bases with no counterpoise correction, which overbinds their saddles and complexes (by up to 26 kJ/mol, or 39%, in a few tests in MP2).", "thermal_terms": "Ideal gases at 1 bar, of rigid rotors with unscaled harmonic vibrations, each in one conformer. The entropy of modes under about 100 cm⁻¹ is damped by Grimme's formula. All the methods share these terms.", "rates": "Transition-state theory from the free reactants over each saddle, with Eckart's tunnelling. That is in series with their meeting, as hard spheres 5 Å across, and with the products' parting, by detailed balance with such a meeting (or for a single product, with its falling apart at kT/h). They're forward rates, in the limit of high pressure, with any complex in a steady state. An error of 10 kJ/mol changes one eightfold at 300 °C. The shared entropies' error can be tenfold too, and isn't in the spread."}, "known_errors": ["Against measurements on small molecules, ωB97M-V missed three of our five marks. Its reaction enthalpies are off by 7 kJ/mol on average (8%) in 27 cases with no transition metal, which passed, and by 20 (24%) in 14 with one, which missed. Its 16 rates of abstraction are off threefold on average, which passed. Its 12 other rates are off twentyfold, and their changes between like cases by 106%, which missed. The worst are its only two of transition metals: Ti(NMe2)4 with NH3 is ten million times too slow, for no known reason, and Fe(CO)4 with H2, which changes spin, 20,000 times too fast. Its 20 activation energies are off by 7 kJ/mol (42%), which missed. In that order CCSD(T), which lacks that Ti case, is off by 6%, 16%, elevenfold, eightfold and 21%. Four more cases have no calculated rate. Nearly all the rates are of silanes and germanes, and none is of Mo, W, Ru, Rh or Ir, nor of an exchange between centres, a silylation, an addition to an oxo or a transfer of O.", "In 47 random cases with a rate, most of them small, a separate search from other random starts gave one over ten times higher in 1 (2%), by 300,000 times, and over ten times lower in 2.", "DFT refines only the potential's lowest saddle for a stage, unless that fails. "], "molecules": {"MoOCl4": {"spin": "singlet", "reacting_bonds": ["Mo–Cl 2.27 Å, order 1.09"], "charges_e": ["Mo +0.82"], "dipole_D": 0.01, "symmetry_number": 4}, "SiH3N(CH3)2": {"spin": "singlet", "reacting_bonds": ["Si–N 1.72 Å, order 1.11"], "charges_e": ["Si +0.34"], "dipole_D": 1.06, "symmetry_number": 1}, "MoO(N(CH3)2)Cl3": {"spin": "singlet", "reacting_bonds": ["Mo–N 1.86 Å, order 1.27"], "charges_e": ["Mo +0.80"], "dipole_D": 6.67, "symmetry_number": 1}, "SiH3Cl": {"spin": "singlet", "reacting_bonds": ["Si–Cl 2.05 Å, order 1.13"], "charges_e": ["Si +0.34"], "dipole_D": 1.34, "symmetry_number": 3}}, "reaction_enthalpy_at_298_K_kJ_mol": {"ωB97M-V": -88.9, "PW6B95-D3(BJ)": -81.2, "PBE0-D3(BJ)": -83.9, "r²SCAN-D4": -78.9, "CCSD(T)": -101.0, "range": "22.1 kJ/mol, 25% of their mean size", "signs": "agree"}, "of_which_zero_point_kJ_mol": -0.1, "reaction_entropy_at_298_K_J_mol_K": -1.2, "ωB97M-V_reaction_free_energy_at_1_bar_kJ_mol": {"100 °C": -88.0, "200 °C": -87.2, "300 °C": -86.4, "400 °C": -85.4}, "paths": [{"whole_spin": "singlet", "tries": 128, "path": "The lowest found. A lower one may exist.", "stages": [{"saddle_between": "the reactants' complex and the products' complex, by descents on the potential, whose saddle is like this one", "imaginary_mode_cm-1": "212i", "enthalpy_over_the_free_reactants_at_298_K_kJ_mol": {"ωB97M-V": 16.7, "PW6B95-D3(BJ)": 7.0, "PBE0-D3(BJ)": 15.6, "r²SCAN-D4": 19.8, "range": "12.8 kJ/mol, 87% of their mean size", "signs": "agree"}, "of_which_zero_point_kJ_mol": 10.7, "entropy_at_298_K_J_mol_K": -211.9, "parting": ["Mo–Cl 2.65 Å, order 0.51", "Si–N 2.13 Å, order 0.45"], "forming": ["Mo–N 2.09 Å, order 0.68", "Si–Cl 2.27 Å, order 0.72"], "charge_on_the_first_reactants_atoms_e": 0.02, "structure_Å": "Mo 0.00 0.00 0.00; Cl 1.31 1.98 1.19; Cl 1.71 -1.23 0.93; Cl 1.26 0.52 -1.81; Cl -1.51 1.59 -0.66; O -0.88 -1.30 -0.47; C -1.34 -1.02 2.42; H -2.28 -1.22 1.88; H -0.65 -1.86 2.26; H -1.55 -0.95 3.49; N -0.74 0.24 1.94; C -1.67 1.35 2.28; H -1.87 1.32 3.36; H -1.22 2.31 2.01; H -2.61 1.22 1.73; Si 1.02 0.71 3.05; H 2.48 0.87 3.29; H 0.84 -0.68 3.55; H 0.33 1.66 3.94"}], "lowest_complexes_found": [{"what": "the reactants' complex", "enthalpy_over_the_free_reactants_at_298_K_kJ_mol": {"ωB97M-V": -58.9, "PW6B95-D3(BJ)": -56.3, "PBE0-D3(BJ)": -51.6, "r²SCAN-D4": -46.3, "range": "12.6 kJ/mol, 24% of their mean size", "signs": "agree"}, "entropy_at_298_K_J_mol_K": -193.3, "parting": ["Mo–Cl 2.30 Å, order 1.04", "Si–N 1.78 Å, order 0.90"], "forming": ["Mo–N 2.63 Å, order 0.24", "Si–Cl 3.16 Å, order 0.07"], "charge_on_the_first_reactants_atoms_e": -0.02}]}], "rates": {"°C": [100, 200, 300, 400], "log10_rate_constant_cm3_per_molecule_and_s": {"ωB97M-V": [-19.8, -19.1, -18.6, -18.2], "PW6B95-D3(BJ)": [-18.4, -18.0, -17.7, -17.4], "PBE0-D3(BJ)": [-19.6, -19.0, -18.5, -18.1], "r²SCAN-D4": [-20.2, -19.4, -18.9, -18.4], "range": [1.8, 1.4, 1.2, 1.0]}, "ωB97M-V_log10_chance_per_collision": [-10.3, -9.6, -9.1, -8.8], "ωB97M-V_limited_at_300_°C_by": "a saddle", "ωB97M-V_tunnelling_factor_at_the_highest_saddle": [1.0, 1.0, 1.0, 1.0]}, "run_times": ["search over shapes, conformers and spins, with the learned potential OrbMol-v2, 4 runs (5 to 14 atoms): 12 to 64 s each on 4 vCPUs (AMD EPYC).", "ωB97X-D3(BJ) relaxations and vibrations, and single points in four functionals, in PySCF, 2 runs (6 to 14 atoms): 326 to 1,508 s each on 8 vCPUs (AMD EPYC).", "ωB97X-D3(BJ) relaxations and vibrations, and single points in four functionals, in PySCF, 2 runs (5 to 13 atoms): 37 to 245 s each on 4 vCPUs (AMD EPYC).", "search for a reaction's path, with the learned potential OrbMol-v2, 2 runs (19 atoms): 544 to 574 s each on 16 vCPUs (AMD EPYC).", "ωB97X-D3(BJ) saddle search and vibrations, and single points in four functionals, in PySCF (19 atoms): 1,978 s on 16 vCPUs (AMD EPYC).", "ωB97X-D3(BJ) relaxation of a complex, its vibrations, and single points in four functionals, in PySCF (19 atoms): 1,758 s on 16 vCPUs (AMD EPYC).", "CCSD(T) in a triple-zeta basis, and MP2 in that and a quadruple-zeta one, in PySCF, 2 runs (6 to 13 atoms): 349 to 504 s each on 8 vCPUs (AMD EPYC).", "CCSD(T) in a triple-zeta basis, and MP2 in that and a quadruple-zeta one, in PySCF (14 atoms): 2,816 s on 32 vCPUs (AMD EPYC).", "CCSD(T) in a triple-zeta basis, and MP2 in that and a quadruple-zeta one, in PySCF (5 atoms): 24 s on 4 vCPUs (AMD EPYC)."]}